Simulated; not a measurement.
{"material": "Fd-3m MgRh₂O₄(110) on P2₁/m ZrS₃(001)", "family": "junctions of semiconductors and insulators", "design": {"substrate": "ZrS3", "film": "MgRh2O4", "fit": 1}, "method": "One abrupt interface between two stoichiometric slabs in vacuum, at 0 K, with the film strained to the substrate. Indices are on the axes of each space group's standard setting. Each crystal was relaxed beforehand in r²SCAN+rVV10 in VASP. The learned potential PET-MAD ranked its faces and endings, and with D3 chose the arrangement, and but for magnetic metals and some other magnets set the film's thinning and inner displacements and each slab's far face, which DFT holds as they are. r²SCAN+rVV10 in our DFT code (PAW, 480 eV, dipole correction) relaxed up to 6 Å on each side of the interface, and the same atoms of each slab alone, for up to three pairs of endings. The values are those of the pair with the highest work of separation less the cost of its two cuts, which is the potential's less what the bare slabs gain in DFT. Band edges are those of the unstrained bulk crystals in HSE06, plus any spin–orbit shift from r²SCAN in VASP, lined up by the atoms' potentials in each slab's middle, and followed to the interface along any field there.", "check_against_measurements": {"summary": "The valence offsets were compared with published measurements on 103 pairs, whatever face was measured, and the conduction offsets on 40, many of them derived from measured gaps. They were 0.91 and 0.93 eV off (root mean square). Half of the valence offsets were within 0.38 eV, but 19 missed by over 1 eV, and the worst by 3.9 eV. Sorted afterwards, those with a face that is said to be made neutral by a partly filled plane, or with a warning of a field, did no better than predicting no change, and those with a gap of over 6 eV were about 1.2 eV off. The work and the dipole are unchecked. About a fifth of the library was added after this comparison: most of its magnets, ordered alloys and semimetals, every crystal of over 24 atoms, and those with Pr, Nd or a noble gas.", "properties": {"valence offset": {"bar": "missed, with a mean error in a change of 0.92 eV, against a bar of 0.35 and 1.76 for predicting no change", "least_change_taken_as_resolved": "0.95 eV"}, "conduction offset": {"bar": "missed, with a mean error in a change of 0.70 eV, against a bar of 0.35 and 1.42 for predicting no change", "least_change_taken_as_resolved": "0.95 eV"}}}, "known_limit": "Our DFT code often warns that a k-mesh, which is shifted off Γ, lacks the crystal's symmetry. For 107 bulk crystals with that warning, the HSE06 gaps were within 0.1 eV of VASP's. Its effect on the slabs is untested.", "warnings": ["Nothing tests how far the two crystals would react in time, or whether this interface could be grown. Other faces, endings or oxygen contents can give very different values."], "caution": "Some of these results are doubtful; see the notes after them.", "substrate": {"formula": "ZrS3", "space_group": "P2_1/m", "lattice_lengths_A": [5.143, 3.637, 9.022], "face": "(001)", "cells_in_the_ending": 1, "outer_planes_before_relaxing": "S₂, Zr at 1.6 Å, S at 2.5 Å", "on_the_relaxed_bare_face": "each element's outermost atom lies at a depth of 0.0 Å for S and 1.6 Å for Zr", "hse06_gap_eV": 1.97, "r2scan_rvv10_gap_without_spin_orbit_coupling_eV": 1.43, "spin_orbit_coupling_included": true, "bare_ionisation_energy_eV": 6.6, "bare_electron_affinity_eV": 4.64}, "film": {"formula": "MgRh2O4", "space_group": "Fd-3m", "lattice_lengths_A": [8.526, 8.526, 8.526], "face": "(110)", "cells_in_the_ending": 1, "outer_planes_before_relaxing": "RhO₂, Mg₂Rh₂O₄ at 1.6 Å (the cut goes through a plane of Rh₂O₄, and leaves it partly filled, with RhO₂)", "on_the_relaxed_bare_face": "each element's outermost atom lies at a depth of 0.0 Å for Rh, 0.0 Å for O and 1.2 Å for Mg", "note": "The lattice lengths are the unstrained crystal's, and the bare levels the strained film's.", "hse06_gap_eV": 3.12, "r2scan_rvv10_gap_without_spin_orbit_coupling_eV": 1.57, "spin_orbit_coupling_included": true, "bare_ionisation_energy_eV": 6.2, "bare_electron_affinity_eV": 3.08}, "fit": "1 cell of MgRh₂O₄(110) on 3 of ZrS₃(001), with [1-10] along [1-10], in 56.1 Å² and 184 atoms; the film is strained by +4.5% and +4.5% in the plane and −3.8% along its normal", "values": {"valence_offset_eV": 0.44, "conduction_offset_eV": 1.59, "work_of_separation_J_per_m2": 1.05, "shortest_distance_across_A": 2.17, "interface_dipole_eV": 0.03, "alignment": "staggered (type II), with the lower conduction edge in ZrS₃ and the higher valence edge in MgRh₂O₄"}, "standard_errors": {}, "definitions": {"valence_offset_eV": "The film's valence edge less the substrate's.", "conduction_offset_eV": "The film's conduction edge less the substrate's.", "work_of_separation_J_per_m2": "The energy to part the interface into two relaxed slabs, with the film still strained.", "shortest_distance_across_A": "The shortest distance between an atom of the substrate and one of the film.", "interface_dipole_eV": "How far joining raises the film's levels against the substrate's, from where a common vacuum level puts them."}, "search": ["the learned potential PET-MAD, with D3's dispersion, relaxed 32 placings of 3 pairs of endings, and has a work of separation of 1.19 J/m² for this one", "ZrS₃ ends, before relaxing and in one cell of its face, in S₂, Zr at 1.6 Å, S at 2.5 Å", "MgRh₂O₄ ends, before relaxing and in one cell of its face, in RhO₂, Mg₂Rh₂O₄ at 1.6 Å (the cut goes through a plane of Rh₂O₄, and leaves it partly filled, with RhO₂)"], "other_endings": ["in the same DFT with MgRh₂O₄ ending in MgRhO₂, Rh₂O₄ at 1.5 Å (the cut goes through a plane of Mg₂Rh₂O₄, and leaves it partly filled, with MgRhO₂), which ranks 0.12 J/m² behind: valence offset +0.25 eV, conduction offset +1.40 eV, dipole +0.14 eV and work of separation 1.02 J/m², with a bare ionisation energy of 6.49 eV for MgRh₂O₄ and O–S nearest across (its joined cell's furthest atom, of O, moved 1.07 Å; less sure, for next to no gap in the joined cell, states deep in a bare slab's gap and the start of a reaction or of mixing)", "in the same DFT with MgRh₂O₄ ending in RhO₂, Mg₂Rh₂O₄ at 1.5 Å, Rh₂O₄ at 3.0 Å (the cut goes through a plane of Rh₂O₄, and leaves it partly filled, with RhO₂), which ranks 0.12 J/m² behind: valence offset +0.03 eV, conduction offset +1.18 eV, dipole −0.32 eV and work of separation 1.03 J/m², with a bare ionisation energy of 6.25 eV for MgRh₂O₄ and Rh–S nearest across (its joined cell's furthest atom, of Rh, moved 0.90 Å; less sure, for a field in a slab, next to no gap in the joined cell and states deep in a bare slab's gap)"], "bonding": "shortest distance across 2.17 Å (Rh–S, the film's atom first); contacts within 1.17 times their covalent radii and 0.7 Å of both atoms' shortest: Rh–S 7.1 per nm² at 2.17–2.46 Å", "structure": {"cell_A": [[3.637, 5.143, 0.0], [-7.273, 5.143, 0.0], [0.0, 0.0, 64.0]], "symbols": "S S Zr S S Zr S S S S Zr S S Zr S S S S Zr S S Zr S S S S Zr S S Zr S S S S Zr S S Zr S S S S Zr S S Zr S S S S Zr S S Zr S S S S Zr S S Zr S S S S Zr S S Zr S S O Rh O Mg Mg Rh Rh O O O O O O Rh Rh O O Mg Mg Rh Rh O O O O O O Rh Rh O O Mg Mg Rh Rh O O O O O O Rh Rh O O Mg Mg Rh Rh O O O O O O Rh Rh O O Mg Mg Rh Rh O O O O O O Rh Rh O O Mg Mg Rh Rh O O O O O O Rh Rh O O Mg Mg Rh Rh O O O O O O Rh Rh O O Mg Mg Rh Rh O O O O O Rh O", "substrate_atoms": 72, "positions_from_the_learned_potential_A": [[-6.36, 5.06, 7.74], [-2.73, 7.12, 7.74], [-0.91, 6.09, 9.31], [-4.55, 3.52, 10.23], [-2.73, 6.08, 11.18], [-2.73, 8.66, 12.09], [-0.91, 7.62, 13.65], [-4.55, 4.54, 13.67], [-2.73, 6.23, 16.69], [-2.73, 8.29, 16.71], [-0.91, 7.25, 18.27], [-4.55, 4.68, 19.17], [-2.73, 7.25, 20.14], [-6.36, 4.68, 21.03], [-4.55, 3.64, 22.59], [-0.91, 5.7, 22.61], [-2.73, 7.39, 25.63], [-2.73, 9.46, 25.65], [-4.55, 3.27, 27.21], [-0.93, 5.86, 28.14], [-2.71, 8.41, 29.14], [-2.81, 5.86, 29.96], [-4.6, 4.87, 31.52], [-1.37, 6.99, 32.97], [0.91, 5.06, 7.74], [0.9, 1.98, 7.74], [-4.55, 6.09, 9.31], [-4.55, 8.66, 10.23], [-6.37, 6.08, 11.18], [0.91, 3.52, 12.09], [-4.55, 7.62, 13.65], [2.73, 4.54, 13.67], [-6.36, 6.23, 16.69], [0.91, 3.15, 16.71], [-4.55, 7.25, 18.27], [2.73, 4.68, 19.17], [0.91, 2.11, 20.14], [0.91, 4.68, 21.03], [-4.55, 8.78, 22.59], [-4.55, 5.7, 22.61], [0.91, 2.25, 25.63], [0.91, 4.31, 25.65], [-4.55, 8.42, 27.21], [-4.56, 5.84, 28.11], [0.9, 3.29, 29.1], [-6.36, 5.89, 30.01], [2.72, 4.93, 31.7], [-4.52, 6.94, 31.47], [-2.73, 5.06, 7.74], [-2.73, 1.98, 7.74], [-0.91, 0.95, 9.31], [-0.91, 3.52, 10.23], [0.91, 6.08, 11.18], [-2.73, 3.52, 12.09], [-0.91, 2.47, 13.65], [-0.91, 4.54, 13.67], [0.91, 6.23, 16.69], [-2.73, 3.15, 16.71], [-0.91, 2.11, 18.27], [-0.91, 4.68, 19.17], [-2.73, 2.11, 20.14], [-2.73, 4.68, 21.03], [-0.91, 3.64, 22.59], [2.73, 5.7, 22.61], [-2.73, 2.25, 25.63], [-2.73, 4.31, 25.65], [-0.91, 3.27, 27.21], [-0.83, 0.69, 28.07], [-2.74, 3.28, 29.14], [1.0, 5.84, 29.82], [-0.71, 5.26, 31.66], [-1.05, 1.85, 31.41], [-1.33, 6.99, 56.26], [-2.85, 8.04, 56.12], [2.68, 4.13, 55.98], [-0.19, 6.17, 54.88], [-4.09, 5.06, 54.53], [1.54, 3.04, 54.75], [-0.31, 0.43, 54.75], [-5.9, 4.3, 54.8], [-1.9, 1.6, 54.65], [-3.98, 7.02, 54.8], [-0.1, 4.15, 54.65], [2.62, 4.18, 53.39], [0.5, 1.82, 53.43], [-1.18, 3.01, 53.4], [-2.99, 8.15, 53.34], [-1.3, 6.95, 53.26], [-2.88, 4.21, 53.28], [-5.74, 6.23, 51.87], [1.46, 5.0, 51.93], [-3.92, 3.01, 51.91], [-2.1, 5.59, 51.91], [-0.47, 4.31, 51.89], [-3.76, 6.88, 51.92], [-2.17, 1.91, 51.89], [-5.69, 4.14, 51.92], [-2.91, 4.23, 50.56], [-1.32, 6.97, 50.56], [-3.03, 8.17, 50.46], [-1.2, 3.02, 50.46], [0.5, 1.82, 50.36], [2.55, 4.23, 50.36], [-0.27, 6.22, 49.01], [-3.96, 4.97, 49.01], [1.52, 3.03, 49.01], [-0.29, 0.46, 49.01], [-5.92, 4.3, 49.01], [-1.94, 1.75, 49.01], [-3.98, 7.05, 49.01], [-0.25, 4.14, 49.01], [2.55, 4.23, 47.66], [0.5, 1.82, 47.66], [-1.21, 3.03, 47.56], [-3.02, 8.17, 47.56], [-1.32, 6.97, 47.46], [-2.91, 4.23, 47.46], [-5.73, 6.22, 46.11], [1.5, 4.97, 46.11], [-3.93, 3.03, 46.11], [-2.11, 5.6, 46.11], [-0.47, 4.3, 46.11], [-3.76, 6.89, 46.11], [-2.17, 1.91, 46.11], [-5.7, 4.14, 46.11], [-2.91, 4.23, 44.76], [-1.32, 6.97, 44.76], [-3.03, 8.17, 44.66], [-1.2, 3.02, 44.66], [0.5, 1.82, 44.56], [2.55, 4.23, 44.56], [-0.27, 6.22, 43.21], [-3.96, 4.97, 43.21], [1.52, 3.03, 43.21], [-0.29, 0.46, 43.21], [-5.92, 4.3, 43.21], [-1.94, 1.75, 43.21], [-3.98, 7.05, 43.21], [-0.25, 4.14, 43.21], [2.55, 4.23, 41.86], [0.5, 1.82, 41.86], [-1.21, 3.03, 41.76], [-3.02, 8.17, 41.77], [-1.32, 6.97, 41.67], [-2.91, 4.23, 41.66], [-5.73, 6.22, 40.31], [1.5, 4.97, 40.31], [-3.93, 3.03, 40.31], [-2.11, 5.6, 40.31], [-0.47, 4.3, 40.31], [-3.76, 6.89, 40.31], [-2.17, 1.91, 40.31], [-5.7, 4.14, 40.31], [-2.91, 4.23, 38.96], [-1.32, 6.97, 38.96], [-3.03, 8.17, 38.86], [-1.2, 3.02, 38.87], [0.5, 1.82, 38.77], [2.55, 4.23, 38.77], [-0.26, 6.23, 37.39], [-3.99, 5.0, 37.38], [1.54, 3.02, 37.43], [-0.29, 0.46, 37.42], [-5.93, 4.34, 37.47], [-1.93, 1.74, 37.43], [-3.98, 7.07, 37.44], [-0.22, 4.16, 37.49], [2.57, 4.22, 36.06], [0.5, 1.82, 36.12], [-1.18, 3.05, 36.02], [-2.98, 8.2, 35.96], [-1.3, 7.02, 35.89], [-2.88, 4.21, 35.96], [-5.66, 6.26, 34.55], [1.47, 4.32, 34.41], [-3.82, 3.02, 34.5], [-2.17, 5.64, 34.59], [-0.51, 4.46, 34.7], [-3.77, 6.83, 34.76], [-1.96, 2.03, 34.48], [-5.54, 4.19, 34.7], [-2.78, 4.2, 33.31], [-0.96, 3.27, 33.13], [0.97, 2.67, 33.48]], "relaxed_positions_A": [[-6.36, 5.06, 7.74], [-2.73, 7.12, 7.74], [-0.91, 6.09, 9.31], [-4.55, 3.52, 10.23], [-2.73, 6.08, 11.18], [-2.73, 8.66, 12.09], [-0.91, 7.62, 13.65], [-4.55, 4.54, 13.67], [-2.73, 6.23, 16.69], [-2.73, 8.29, 16.71], [-0.91, 7.25, 18.27], [-4.55, 4.68, 19.17], [-2.73, 7.25, 20.14], [-6.36, 4.68, 21.03], [-4.55, 3.64, 22.59], [-0.91, 5.7, 22.61], [-2.73, 7.39, 25.63], [-2.73, 9.46, 25.65], [-4.55, 3.27, 27.21], [-0.93, 5.85, 28.08], [-2.71, 8.39, 29.14], [-2.77, 5.78, 29.95], [-4.62, 4.77, 31.46], [-1.26, 7.2, 33.13], [0.91, 5.06, 7.74], [0.9, 1.98, 7.74], [-4.55, 6.09, 9.31], [-4.55, 8.66, 10.23], [-6.37, 6.08, 11.18], [0.91, 3.52, 12.09], [-4.55, 7.62, 13.65], [2.73, 4.54, 13.67], [-6.36, 6.23, 16.69], [0.91, 3.15, 16.71], [-4.55, 7.25, 18.27], [2.73, 4.68, 19.17], [0.91, 2.11, 20.14], [0.91, 4.68, 21.03], [-4.55, 8.78, 22.59], [-4.55, 5.7, 22.61], [0.91, 2.25, 25.63], [0.91, 4.31, 25.65], [-4.55, 8.42, 27.21], [-4.58, 5.84, 28.1], [0.93, 3.27, 29.08], [-6.36, 5.9, 30.02], [2.72, 4.97, 31.74], [-4.45, 6.84, 31.55], [-2.73, 5.06, 7.74], [-2.73, 1.98, 7.74], [-0.91, 0.95, 9.31], [-0.91, 3.52, 10.23], [0.91, 6.08, 11.18], [-2.73, 3.52, 12.09], [-0.91, 2.47, 13.65], [-0.91, 4.54, 13.67], [0.91, 6.23, 16.69], [-2.73, 3.15, 16.71], [-0.91, 2.11, 18.27], [-0.91, 4.68, 19.17], [-2.73, 2.11, 20.14], [-2.73, 4.68, 21.03], [-0.91, 3.64, 22.59], [2.73, 5.7, 22.61], [-2.73, 2.25, 25.63], [-2.73, 4.31, 25.65], [-0.91, 3.27, 27.21], [-0.84, 0.69, 28.09], [-2.76, 3.24, 29.09], [0.93, 5.79, 29.87], [-0.8, 5.04, 31.42], [-1.11, 1.89, 31.45], [-1.39, 7.15, 56.34], [-2.9, 8.19, 56.2], [2.63, 4.29, 56.06], [-0.24, 6.32, 54.96], [-4.14, 5.22, 54.61], [1.49, 3.2, 54.83], [-0.36, 0.58, 54.83], [-5.95, 4.46, 54.88], [-1.95, 1.76, 54.73], [-4.03, 7.17, 54.88], [-0.15, 4.31, 54.73], [2.56, 4.34, 53.47], [0.45, 1.98, 53.51], [-1.24, 3.16, 53.48], [-3.05, 8.3, 53.42], [-1.35, 7.1, 53.34], [-2.94, 4.37, 53.36], [-5.8, 6.39, 51.95], [1.41, 5.15, 52.01], [-3.97, 3.17, 51.99], [-2.15, 5.74, 51.99], [-0.53, 4.46, 51.97], [-3.81, 7.03, 52.0], [-2.22, 2.06, 51.97], [-5.74, 4.3, 52.0], [-2.96, 4.38, 50.64], [-1.37, 7.12, 50.64], [-3.08, 8.32, 50.54], [-1.26, 3.18, 50.54], [0.45, 1.98, 50.44], [2.49, 4.38, 50.44], [-0.32, 6.37, 49.09], [-4.01, 5.12, 49.09], [1.47, 3.18, 49.09], [-0.35, 0.61, 49.09], [-5.97, 4.46, 49.09], [-1.99, 1.9, 49.09], [-4.04, 7.2, 49.09], [-0.3, 4.29, 49.09], [2.5, 4.38, 47.74], [0.45, 1.98, 47.74], [-1.26, 3.18, 47.64], [-3.08, 8.32, 47.64], [-1.37, 7.12, 47.54], [-2.96, 4.38, 47.54], [-5.78, 6.37, 46.19], [1.45, 5.12, 46.19], [-3.99, 3.18, 46.19], [-2.16, 5.75, 46.19], [-0.52, 4.46, 46.19], [-3.81, 7.05, 46.19], [-2.22, 2.06, 46.19], [-5.75, 4.29, 46.19], [-2.96, 4.38, 44.84], [-1.37, 7.12, 44.84], [-3.08, 8.32, 44.74], [-1.26, 3.18, 44.74], [0.45, 1.98, 44.64], [2.49, 4.38, 44.64], [-0.32, 6.37, 43.29], [-4.01, 5.12, 43.29], [1.47, 3.18, 43.29], [-0.35, 0.61, 43.29], [-5.97, 4.46, 43.29], [-1.99, 1.9, 43.29], [-4.04, 7.2, 43.29], [-0.3, 4.29, 43.29], [2.5, 4.38, 41.94], [0.45, 1.98, 41.94], [-1.26, 3.18, 41.84], [-3.08, 8.32, 41.85], [-1.37, 7.12, 41.75], [-2.96, 4.38, 41.74], [-5.78, 6.37, 40.39], [1.45, 5.12, 40.39], [-3.99, 3.18, 40.39], [-2.16, 5.75, 40.39], [-0.52, 4.46, 40.39], [-3.81, 7.05, 40.39], [-2.22, 2.06, 40.39], [-5.75, 4.29, 40.39], [-2.96, 4.38, 39.04], [-1.37, 7.12, 39.04], [-3.08, 8.32, 38.94], [-1.26, 3.18, 38.95], [0.45, 1.98, 38.85], [2.49, 4.38, 38.85], [-0.3, 6.37, 37.49], [-4.03, 5.16, 37.48], [1.48, 3.18, 37.51], [-0.34, 0.61, 37.51], [-5.98, 4.5, 37.56], [-1.98, 1.9, 37.5], [-4.04, 7.22, 37.51], [-0.25, 4.32, 37.56], [2.53, 4.36, 36.14], [0.44, 1.97, 36.21], [-1.24, 3.21, 36.1], [-3.01, 8.36, 36.06], [-1.32, 7.2, 35.99], [-2.85, 4.46, 36.08], [-5.69, 6.42, 34.66], [1.41, 4.4, 34.49], [-3.88, 3.26, 34.63], [-2.17, 5.85, 34.62], [-0.57, 4.59, 34.73], [-3.76, 6.97, 34.85], [-2.04, 2.21, 34.57], [-5.53, 4.41, 34.9], [-2.84, 4.41, 33.37], [-1.04, 3.35, 33.19], [0.89, 2.75, 33.52]], "largest_force_eV_per_A": 0.056}, "notes_on_the_results": {"warnings": ["The slab of MgRh₂O₄ carries a field, by which its levels are put 0.14 eV higher at the interface than in its middle. The values are less sure for that.", "In the slab of MgRh₂O₄, the elements' potentials have shifted from the bulk's by amounts that differ by 0.35 eV, and their mean places its edges.", "Alone, the slab of MgRh₂O₄ has states deep in its gap, as a face that isn't fully reconstructed does. Its bare levels, the dipole and the work may therefore be far from a real surface's, and so may the line-up where the crystals hardly bond.", "The joined cell has rearranged, moving an atom of S in ZrS₃ by 1.6 Å, and another search could end elsewhere.", "The crystals have begun to react or mix, and the values include that. These atoms have lost at least half of their shortest bonds to their own crystal, and are bonded to the other: 2 S of ZrS₃ (from S to Rh)."]}, "run_times": ["structure search with the learned potential PET-MAD and D3 (184 atoms): 580 s on 16 vCPUs (AMD EPYC).", "r²SCAN+rVV10 potentials and edges of a bulk crystal in our DFT code, 2 runs (8 to 14 atoms): 6 to 8 s each on 16 vCPUs (AMD EPYC).", "HSE06 band edges of a bulk crystal in our DFT code, 2 runs (8 to 14 atoms): 9 to 12 s each on 16 vCPUs (AMD EPYC).", "r²SCAN+rVV10 relaxation of a slab in our DFT code, 7 runs (72 to 184 atoms): 37 to 1,041 s each on 16 vCPUs (AMD EPYC, Intel Xeon).", "r²SCAN+rVV10 single point of a slab in our DFT code, 7 runs (72 to 184 atoms): 92 to 807 s each on 16 vCPUs (AMD EPYC, Intel Xeon)."]}